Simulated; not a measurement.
{"formula": "K3AgPb2O6", "space_group": "C2/m", "property": "Bader charges", "method": {"name": "r²SCAN, with Bader's analysis of the density", "program": "our DFT code", "known_error": "In our tests on over 100 crystals, our DFT code's and VASP's mean charges of an element differed by 0.01 e in the median, and by about 0.3 e at most, in perchlorates, where our DFT code's match a calculation with all the electrons."}, "notes": ["A Bader charge is not an oxidation state: in a salt it's usually smaller, and in an alloy it also counts how the atoms share the space.", "Our own script averages the atoms' charges, and gives any maximum of the density on a bond between two like atoms of a non-metal or metalloid to those atoms.", "The values leave out spin–orbit coupling.", "The remaining notes are on the crystal's structure and ground state.", "r²SCAN puts Cu's and Ag's filled d levels too high, so such a compound's gap is typically 0.8 to 1.5 eV too narrow, and can close."], "structure": {"cell": {"a": 5.932, "b": 10.313, "c": 6.424, "beta": 107.54}, "sites": [["K", "2a", 0, 0, 0], ["K", "4g", 0, 0.3476, 0], ["Ag", "2d", 0, 0.5, 0.5], ["Pb", "4h", 0, 0.1676, 0.5], ["O", "4i", 0.1972, 0, 0.691], ["O", "8j", 0.2453, 0.1871, 0.3]], "relaxed_in": "r²SCAN", "starting_structure": "a guess, made by putting other elements into another crystal's structure, and relaxing or resizing it with learned potentials"}, "values": {"mean_charges_e": {"K": 0.83, "Ag": 0.58, "Pb": 2.01, "O": -1.18}, "mean_basin_volumes_Å3": {"K": 17.8, "Ag": 18.8, "Pb": 14.6, "O": 14.3}}, "ground_state": {"method": "r²SCAN", "program": "our DFT code", "energy_above_hull_meV_per_atom": 5, "magnetic_order": "none"}, "run_times": {"this_property": ["Our DFT code, r²SCAN single point with Bader charges (12 atoms, 200 k-points): 13 s on 4 vCPUs (AMD EPYC)."]}}